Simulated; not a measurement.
{"formula": "Pt4GaSi", "space_group": "P4/mmm", "property": "Bader charges", "method": {"name": "r²SCAN, with Bader's analysis of the density", "program": "our DFT code", "known_error": "In our tests on over 100 crystals, our DFT code's and VASP's mean charges of an element differed by 0.01 e in the median, and by about 0.3 e at most, in perchlorates, where our DFT code's match a calculation with all the electrons."}, "notes": ["A Bader charge is not an oxidation state: in a salt it's usually smaller, and in an alloy it also counts how the atoms share the space.", "Our own script averages the atoms' charges, and gives any maximum of the density on a bond between two like atoms of a non-metal or metalloid to those atoms.", "Electrons between the atoms, as in an electride, count as an atom's unless the density has a maximum there.", "The values leave out spin–orbit coupling."], "structure": {"cell": {"a": 4.055, "c": 5.778}, "sites": [["Pt", "4i", 0, 0.5, 0.258], ["Ga", "1a", 0, 0, 0], ["Si", "1d", 0.5, 0.5, 0.5]], "relaxed_in": "r²SCAN", "starting_structure": "a guess, made by putting other elements into another crystal's structure, and relaxing or resizing it with learned potentials"}, "values": {"mean_charges_e": {"Pt": -0.64, "Ga": 0.93, "Si": 1.63}, "mean_basin_volumes_Å3": {"Pt": 19.5, "Ga": 9.6, "Si": 7.5}}, "ground_state": {"method": "r²SCAN", "program": "our DFT code", "energy_above_hull_meV_per_atom": 0, "magnetic_order": "none"}, "run_times": {"this_property": ["Our DFT code, r²SCAN single point with Bader charges (6 atoms, 864 k-points): 22 s on 4 vCPUs (AMD EPYC)."]}}